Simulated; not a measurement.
{"series": "Pairs of Nb on a site of Hf with a defect between the sites in monoclinic HfO2, at the charge +1", "what_changes": "the partner", "about": "These values are gathered from the members' own records, and the series may have further members that aren't given here. A pair of members is compared in the methods that have both. The methods disagree on it if two put it in opposite orders, each by more than any stated margin, and it's otherwise too close to tell if one is within that margin. Signs are counted likewise. A percentage is null where the mean size is within the margin. Agreement between methods doesn't show that they're right.", "quantities": [{"quantity": "the relaxation volume with the Fermi level tied to the conduction band's edge, in Å³", "methods_and_checks": ["Plane-wave PAW DFT, from supercells' stresses, with each method on its own lattice. Against measurements, and as a share of their mean size, HSE06 missed the volumes of 12 dopants in Si, Ge, GaAs and diamond by 20% on average, the pressure shifts of 16 levels in Si, Ge, GaAs and InP by 19%, and the traceless dipoles of 6 defects in Si and diamond by 26%, with every clear sign right. Most of those levels' shifts are largely the band's own. No other host was checked, and so no oxide or nitride."], "members": [{"member": "an interstitial F", "HSE06": -3.2, "DD-r²SCAN": -2.7, "r²SCAN": -2.8}, {"member": "an interstitial H", "HSE06": -0.9, "DD-r²SCAN": -0.6, "r²SCAN": -0.5}], "agreement": {"margin": 0.7, "all methods": {"on_each_member's_sign": {"agree": 1, "disagree": 0, "too_close_to_tell": 1}, "on_each_pair's_order": {"agree": 1, "disagree": 0}}, "DD-r²SCAN against HSE06": {"on_each_member's_sign": {"agree": 1, "disagree": 0, "too_close_to_tell": 1}, "on_each_pair's_order": {"agree": 1, "disagree": 0}, "mean_difference": 0.4, "mean_absolute_difference_as_percent_of_the_mean_size": 19.5, "mean_absolute_difference_in_changes_between_members_as_percent_of_their_mean_size": 8.7}, "r²SCAN against HSE06": {"on_each_member's_sign": {"agree": 1, "disagree": 0, "too_close_to_tell": 1}, "on_each_pair's_order": {"agree": 1, "disagree": 0}, "mean_difference": 0.4, "mean_absolute_difference_as_percent_of_the_mean_size": 19.5, "mean_absolute_difference_in_changes_between_members_as_percent_of_their_mean_size": 0.0}}}]}